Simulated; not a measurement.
{"material": "I4/mmm Rb₂CaH₄(001) on Fd-3m Si(100)", "family": "junctions of semiconductors and insulators", "design": {"substrate": "Si", "film": "Rb2CaH4", "fit": 1}, "method": "One abrupt interface between two stoichiometric slabs in vacuum, at 0 K, with the film strained to the substrate. Indices are on the axes of each space group's standard setting. Each crystal was relaxed beforehand in r²SCAN+rVV10 in VASP. The learned potential PET-MAD ranked its faces and endings, and with D3 chose the arrangement, and but for magnetic metals and some other magnets set the film's thinning and inner displacements and each slab's far face, which DFT holds as they are. r²SCAN+rVV10 in our DFT code (PAW, 480 eV, dipole correction) relaxed up to 6 Å on each side of the interface, and the same atoms of each slab alone, for up to three pairs of endings. The values are those of the pair with the highest work of separation less the cost of its two cuts, which is the potential's less what the bare slabs gain in DFT. Band edges are those of the unstrained bulk crystals in HSE06, plus any spin–orbit shift from r²SCAN in VASP, lined up by the atoms' potentials in each slab's middle, and followed to the interface along any field there.", "check_against_measurements": {"summary": "The valence offsets were compared with published measurements on 103 pairs, whatever face was measured, and the conduction offsets on 40, many of them derived from measured gaps. They were 0.91 and 0.93 eV off (root mean square). Half of the valence offsets were within 0.38 eV, but 19 missed by over 1 eV, and the worst by 3.9 eV. Sorted afterwards, those with a face that is said to be made neutral by a partly filled plane, or with a warning of a field, did no better than predicting no change, and those with a gap of over 6 eV were about 1.2 eV off. The work and the dipole are unchecked. About a fifth of the library was added after this comparison: most of its magnets, ordered alloys and semimetals, every crystal of over 24 atoms, and those with Pr, Nd or a noble gas.", "properties": {"valence offset": {"bar": "missed, with a mean error in a change of 0.92 eV, against a bar of 0.35 and 1.76 for predicting no change", "least_change_taken_as_resolved": "0.95 eV"}, "conduction offset": {"bar": "missed, with a mean error in a change of 0.70 eV, against a bar of 0.35 and 1.42 for predicting no change", "least_change_taken_as_resolved": "0.95 eV"}}}, "known_limit": "Our DFT code often warns that a k-mesh, which is shifted off Γ, lacks the crystal's symmetry. For 107 bulk crystals with that warning, the HSE06 gaps were within 0.1 eV of VASP's. Its effect on the slabs is untested.", "warnings": ["Nothing tests how far the two crystals would react in time, or whether this interface could be grown. Other faces, endings or oxygen contents can give very different values."], "caution": "Some of these results are doubtful; see the notes after them.", "substrate": {"formula": "Si", "space_group": "Fd-3m", "lattice_lengths_A": [5.431, 5.431, 5.431], "face": "(100)", "cells_in_the_ending": 1, "outer_planes_before_relaxing": "Si, Si at 1.4 Å, Si at 2.7 Å", "hse06_gap_eV": 1.12, "r2scan_rvv10_gap_without_spin_orbit_coupling_eV": 0.72, "spin_orbit_coupling_included": false, "bare_ionisation_energy_eV": 5.25, "bare_electron_affinity_eV": 4.14}, "film": {"formula": "Rb2CaH4", "space_group": "I4/mmm", "lattice_lengths_A": [4.459, 4.459, 14.713], "face": "(001)", "cells_in_the_ending": 1, "outer_planes_before_relaxing": "RbH, CaH₂ at 2.3 Å", "on_the_relaxed_bare_face": "each element's outermost atom lies at a depth of 0.0 Å for H, 0.0 Å for Rb and 2.3 Å for Ca", "note": "The lattice lengths are the unstrained crystal's, and the bare levels the strained film's.", "hse06_gap_eV": 4.43, "r2scan_rvv10_gap_without_spin_orbit_coupling_eV": 3.72, "spin_orbit_coupling_included": true, "bare_ionisation_energy_eV": 4.34, "bare_electron_affinity_eV": -0.08}, "fit": "4 cells of Rb₂CaH₄(001) on 5 of Si(100), with [100] along [01-3], in 73.7 Å² and 179 atoms; the film is strained by −3.7% and −3.7% in the plane and +1.4% along its normal", "values": {"valence_offset_eV": -1.57, "conduction_offset_eV": 1.74, "work_of_separation_J_per_m2": 0.68, "shortest_distance_across_A": 1.54, "interface_dipole_eV": -2.48, "alignment": "straddling (type I), with the lower conduction edge in Si and the higher valence edge in Si"}, "standard_errors": {}, "definitions": {"valence_offset_eV": "The film's valence edge less the substrate's.", "conduction_offset_eV": "The film's conduction edge less the substrate's.", "work_of_separation_J_per_m2": "The energy to part the interface into two relaxed slabs, with the film still strained.", "shortest_distance_across_A": "The shortest distance between an atom of the substrate and one of the film.", "interface_dipole_eV": "How far joining raises the film's levels against the substrate's, from where a common vacuum level puts them."}, "search": ["the learned potential PET-MAD, with D3's dispersion, relaxed 32 placings, and has a work of separation of 0.34 J/m² for this one", "Si ends, before relaxing and in one cell of its face, in Si, Si at 1.4 Å, Si at 2.7 Å", "Rb₂CaH₄ ends, before relaxing and in one cell of its face, in RbH, CaH₂ at 2.3 Å", "the far face of Si, away from the interface, is capped with hydrogen, which the count of atoms includes"], "other_endings": [], "bonding": "shortest distance across 1.54 Å (H–Si, the film's atom first); contacts within 1.17 times their covalent radii and 0.7 Å of both atoms' shortest: H–Si 1.4 per nm² at 1.54 Å, Rb–Si 8.1 per nm² at 3.49–3.80 Å", "structure": {"cell_A": [[3.84, 7.681, 0.0], [-7.681, 3.84, 0.0], [0.0, 0.0, 60.48]], "symbols": "Si Si Si Si Si Si Si Si Si Si Si Si Si Si Si Si Si H H Si Si Si Si Si Si Si Si Si Si Si Si Si Si Si Si Si H H Si Si Si Si Si Si Si Si Si Si Si Si Si Si Si Si Si H H Si Si Si Si Si Si Si Si Si Si Si Si Si Si Si Si Si H H Si Si Si Si Si Si Si Si Si Si Si Si Si Si Si Si Si H H H Rb Ca H H Rb H H Rb Ca H H Rb H H Rb Ca H H Rb H H Rb Ca H H Rb H H Rb Ca H H Rb H H Rb Ca H H Rb H H Rb Ca H H Rb H H Rb Ca H H Rb H H Rb Ca H H Rb H H Rb Ca H H Rb H H Rb Ca H H Rb H H Rb Ca H H Rb H", "substrate_atoms": 95, "positions_from_the_learned_potential_A": [[-1.92, 6.06, 8.78], [-3.84, 5.74, 10.07], [-3.84, 3.82, 11.43], [-1.92, 3.84, 12.79], [-1.92, 5.76, 14.14], [-3.84, 5.76, 15.5], [-3.84, 3.84, 16.86], [-1.92, 3.84, 18.21], [-1.92, 5.76, 19.57], [-3.84, 5.76, 20.93], [-3.84, 3.84, 22.29], [-1.92, 3.84, 23.65], [-1.92, 5.76, 25.0], [-3.84, 5.76, 26.41], [-3.86, 3.85, 27.81], [-1.84, 3.77, 29.06], [-0.97, 5.8, 29.77], [-1.93, 7.53, 8.56], [-1.92, 5.5, 7.41], [-1.92, 9.9, 8.78], [-3.84, 9.58, 10.07], [-3.84, 7.66, 11.43], [-1.92, 7.68, 12.79], [-1.92, 9.6, 14.14], [-3.84, 9.6, 15.5], [-3.84, 7.68, 16.86], [-1.92, 7.68, 18.21], [-1.92, 9.6, 19.57], [-3.84, 9.6, 20.93], [-3.84, 7.68, 22.29], [-1.92, 7.68, 23.65], [-1.92, 9.6, 25.0], [-3.84, 9.54, 26.35], [-3.86, 7.67, 27.8], [-1.94, 7.83, 29.18], [-1.19, 9.62, 30.5], [-5.77, 3.69, 8.56], [-1.92, 9.34, 7.41], [-5.76, 6.06, 8.78], [-0.0, 1.9, 10.07], [-3.84, 11.5, 11.43], [-5.76, 3.84, 12.79], [-5.76, 5.76, 14.14], [0.0, 1.92, 15.5], [0.0, 0.0, 16.86], [-5.76, 3.84, 18.21], [-5.76, 5.76, 19.57], [0.0, 1.92, 20.93], [-7.68, 3.84, 22.29], [-5.76, 3.84, 23.65], [-5.76, 5.76, 25.0], [-0.0, 1.84, 26.33], [-3.88, 11.42, 27.71], [-5.83, 3.72, 29.15], [0.94, 1.93, 29.82], [-5.77, 7.53, 8.56], [-5.76, 5.5, 7.41], [1.92, 6.06, 8.78], [-0.0, 5.74, 10.07], [0.0, 3.82, 11.43], [1.92, 3.84, 12.79], [1.92, 5.76, 14.14], [0.0, 5.76, 15.5], [-0.0, 3.84, 16.86], [1.92, 3.84, 18.21], [1.92, 5.76, 19.57], [0.0, 5.76, 20.93], [0.0, 3.84, 22.29], [-5.76, 7.68, 23.65], [1.92, 5.76, 25.0], [0.01, 5.82, 26.34], [-0.01, 3.83, 27.57], [1.81, 3.93, 29.06], [1.26, 5.8, 30.42], [1.91, 7.53, 8.56], [1.92, 5.5, 7.41], [-1.92, 2.22, 8.78], [-0.0, 9.58, 10.07], [0.0, 7.66, 11.43], [1.92, 7.68, 12.79], [-1.92, 1.92, 14.14], [-3.84, 1.92, 15.5], [-0.0, 7.68, 16.86], [1.92, 7.68, 18.21], [-1.92, 1.92, 19.57], [-3.84, 1.92, 20.93], [0.0, 7.68, 22.29], [1.92, 7.68, 23.65], [-1.92, 1.92, 25.0], [-3.85, 1.98, 26.36], [0.01, 7.76, 27.74], [1.92, 7.71, 29.13], [-1.32, 1.92, 30.47], [-1.93, 3.69, 8.56], [-1.92, 1.66, 7.41], [-4.06, 5.77, 53.07], [-1.19, 6.73, 53.0], [1.7, 7.7, 50.76], [-0.23, 8.66, 50.74], [0.74, 5.78, 50.74], [-1.18, 6.74, 48.54], [1.7, 7.7, 48.44], [-1.18, 6.74, 45.64], [-4.06, 5.78, 45.53], [-1.18, 6.74, 43.31], [0.74, 5.78, 43.31], [-0.22, 8.66, 43.31], [1.7, 7.7, 41.09], [-1.18, 6.74, 40.99], [-4.06, 5.78, 38.18], [-1.18, 6.74, 38.08], [-4.06, 5.77, 35.8], [-2.31, 4.5, 35.94], [-2.77, 7.54, 35.86], [-1.09, 6.75, 33.42], [1.71, 7.69, 33.61], [-2.14, 9.61, 53.07], [-3.11, 2.89, 53.0], [-0.22, 3.86, 50.76], [-2.15, 4.82, 50.74], [-1.18, 1.94, 50.74], [-3.1, 2.9, 48.54], [-0.22, 3.86, 48.44], [-3.1, 2.9, 45.64], [-2.14, 9.62, 45.53], [-3.1, 2.9, 43.31], [-1.18, 1.94, 43.31], [-2.14, 4.82, 43.31], [-0.22, 3.86, 41.09], [-3.1, 2.9, 40.99], [-2.14, 9.62, 38.18], [-3.1, 2.9, 38.08], [-2.14, 9.62, 35.78], [-0.08, 8.98, 35.87], [-5.35, 4.01, 35.86], [-3.04, 2.9, 33.45], [-0.22, 3.88, 33.59], [-0.22, 3.85, 53.07], [-5.03, 8.65, 53.0], [-2.15, 9.62, 50.76], [-4.07, 10.58, 50.74], [-3.1, 7.7, 50.74], [-5.02, 8.66, 48.54], [-2.14, 9.62, 48.44], [-5.02, 8.66, 45.64], [-0.22, 3.86, 45.53], [-5.02, 8.66, 43.31], [-3.1, 7.7, 43.31], [-4.06, 10.58, 43.31], [-2.14, 9.62, 41.09], [-5.02, 8.66, 40.99], [-0.22, 3.86, 38.18], [-5.02, 8.66, 38.08], [-0.22, 3.86, 35.83], [-5.83, 7.04, 35.91], [0.43, 5.93, 35.93], [-5.04, 8.64, 33.48], [-2.19, 9.61, 33.4], [1.7, 7.69, 53.07], [-6.95, 4.81, 53.0], [-4.07, 5.78, 50.76], [-5.99, 6.74, 50.74], [-5.02, 3.86, 50.74], [-6.94, 4.82, 48.54], [-4.06, 5.78, 48.44], [-6.94, 4.82, 45.64], [1.7, 7.7, 45.53], [-6.94, 4.82, 43.31], [-5.02, 3.86, 43.31], [-5.98, 6.74, 43.31], [-4.06, 5.78, 41.09], [-6.94, 4.82, 40.99], [1.7, 7.7, 38.18], [-6.94, 4.82, 38.08], [1.7, 7.7, 35.83], [-4.22, 10.26, 35.89], [-0.87, 1.78, 35.92], [-7.01, 4.83, 33.47], [-4.05, 5.78, 33.53]], "relaxed_positions_A": [[-1.92, 6.06, 8.78], [-3.84, 5.74, 10.07], [-3.84, 3.82, 11.43], [-1.92, 3.84, 12.79], [-1.92, 5.76, 14.14], [-3.84, 5.76, 15.5], [-3.84, 3.84, 16.86], [-1.92, 3.84, 18.21], [-1.92, 5.76, 19.57], [-3.84, 5.76, 20.93], [-3.84, 3.84, 22.29], [-1.92, 3.84, 23.65], [-1.92, 5.76, 25.0], [-3.84, 5.76, 26.42], [-3.85, 3.85, 27.82], [-1.83, 3.74, 29.06], [-0.97, 5.78, 29.75], [-1.93, 7.53, 8.56], [-1.92, 5.5, 7.41], [-1.92, 9.9, 8.78], [-3.84, 9.58, 10.07], [-3.84, 7.66, 11.43], [-1.92, 7.68, 12.79], [-1.92, 9.6, 14.14], [-3.84, 9.6, 15.5], [-3.84, 7.68, 16.86], [-1.92, 7.68, 18.21], [-1.92, 9.6, 19.57], [-3.84, 9.6, 20.93], [-3.84, 7.68, 22.29], [-1.92, 7.68, 23.65], [-1.92, 9.6, 25.0], [-3.83, 9.53, 26.35], [-3.83, 7.67, 27.82], [-1.88, 7.85, 29.18], [-1.78, 9.6, 30.81], [-5.77, 3.69, 8.56], [-1.92, 9.34, 7.41], [-5.76, 6.06, 8.78], [-0.0, 1.9, 10.07], [-3.84, 11.5, 11.43], [-5.76, 3.84, 12.79], [-5.76, 5.76, 14.14], [0.0, 1.92, 15.5], [0.0, 0.0, 16.86], [-5.76, 3.84, 18.21], [-5.76, 5.76, 19.57], [0.0, 1.92, 20.93], [-7.68, 3.84, 22.29], [-5.76, 3.84, 23.65], [-5.76, 5.76, 25.0], [-0.01, 1.84, 26.34], [-3.85, 11.41, 27.73], [-5.78, 3.67, 29.19], [0.97, 1.88, 29.77], [-5.77, 7.53, 8.56], [-5.76, 5.5, 7.41], [1.92, 6.06, 8.78], [-0.0, 5.74, 10.07], [0.0, 3.82, 11.43], [1.92, 3.84, 12.79], [1.92, 5.76, 14.14], [0.0, 5.76, 15.5], [0.0, 3.84, 16.86], [1.92, 3.84, 18.21], [1.92, 5.76, 19.57], [0.0, 5.76, 20.93], [0.0, 3.84, 22.29], [-5.76, 7.68, 23.65], [1.92, 5.76, 25.0], [0.01, 5.84, 26.35], [0.0, 3.84, 27.57], [1.83, 3.93, 29.07], [1.25, 5.8, 30.39], [1.91, 7.53, 8.56], [1.92, 5.5, 7.41], [-1.92, 2.22, 8.78], [-0.0, 9.58, 10.07], [0.0, 7.66, 11.43], [1.92, 7.68, 12.79], [-1.92, 1.92, 14.14], [-3.84, 1.92, 15.5], [0.0, 7.68, 16.86], [1.92, 7.68, 18.21], [-1.92, 1.92, 19.57], [-3.84, 1.92, 20.93], [0.0, 7.68, 22.29], [1.92, 7.68, 23.65], [-1.92, 1.92, 25.0], [-3.85, 1.99, 26.35], [0.02, 7.79, 27.73], [1.92, 7.68, 29.11], [-1.25, 1.88, 30.39], [-1.93, 3.69, 8.56], [-1.92, 1.66, 7.41], [-3.98, 5.77, 53.11], [-1.11, 6.73, 53.04], [1.77, 7.69, 50.79], [-0.15, 8.65, 50.78], [0.82, 5.77, 50.78], [-1.11, 6.73, 48.58], [1.77, 7.69, 48.48], [-1.11, 6.73, 45.67], [-3.99, 5.77, 45.57], [-1.11, 6.73, 43.35], [0.82, 5.77, 43.35], [-0.14, 8.65, 43.35], [1.77, 7.69, 41.12], [-1.11, 6.73, 41.02], [-3.99, 5.77, 38.21], [-1.11, 6.73, 38.11], [-3.98, 5.77, 35.78], [-2.19, 4.59, 35.97], [-2.79, 7.62, 35.66], [-0.95, 6.66, 33.37], [1.81, 7.67, 33.63], [-2.06, 9.61, 53.11], [-3.03, 2.89, 53.04], [-0.15, 3.85, 50.79], [-2.07, 4.81, 50.78], [-1.1, 1.93, 50.78], [-3.03, 2.89, 48.58], [-0.15, 3.85, 48.48], [-3.03, 2.89, 45.67], [-2.07, 9.61, 45.57], [-3.03, 2.89, 43.35], [-1.1, 1.93, 43.35], [-2.06, 4.81, 43.35], [-0.15, 3.85, 41.12], [-3.03, 2.89, 41.02], [-2.07, 9.61, 38.21], [-3.03, 2.89, 38.11], [-2.06, 9.61, 36.01], [-0.07, 8.89, 35.71], [-5.21, 3.94, 35.7], [-2.88, 2.95, 33.34], [-0.13, 3.86, 33.67], [-0.14, 3.84, 53.11], [-4.95, 8.65, 53.04], [-2.07, 9.61, 50.79], [-3.99, 10.57, 50.78], [-3.02, 7.69, 50.78], [-4.95, 8.65, 48.58], [-2.07, 9.61, 48.48], [-4.95, 8.65, 45.67], [-0.15, 3.85, 45.57], [-4.95, 8.65, 43.35], [-3.03, 7.69, 43.35], [-3.98, 10.57, 43.35], [-2.07, 9.61, 41.12], [-4.95, 8.65, 41.02], [-0.15, 3.85, 38.21], [-4.95, 8.65, 38.11], [-0.15, 3.85, 35.9], [-5.79, 6.95, 35.95], [0.59, 5.89, 35.97], [-5.05, 8.57, 33.41], [-3.28, 9.55, 31.12], [1.78, 7.69, 53.11], [-6.87, 4.81, 53.04], [-3.99, 5.77, 50.79], [-5.91, 6.73, 50.78], [-4.94, 3.85, 50.78], [-6.87, 4.81, 48.58], [-3.99, 5.77, 48.48], [-6.87, 4.81, 45.67], [1.77, 7.69, 45.57], [-6.87, 4.81, 43.35], [-4.95, 3.85, 43.35], [-5.9, 6.73, 43.35], [-3.99, 5.77, 41.12], [-6.87, 4.81, 41.02], [1.77, 7.69, 38.21], [-6.87, 4.81, 38.11], [1.78, 7.69, 35.84], [-4.06, 10.33, 35.73], [-0.88, 1.81, 35.97], [-6.98, 4.89, 33.42], [-3.99, 5.77, 33.51]], "largest_force_eV_per_A": 0.057}, "notes_on_the_results": {"warnings": ["The joined cell has rearranged, moving an atom of H in Rb₂CaH₄ by 2.7 Å, and another search could end elsewhere.", "The crystals have begun to react or mix, and the values include that. These atoms have lost at least half of their shortest bonds to their own crystal, and are bonded to the other: 1 H of Rb₂CaH₄ (from Ca to Si)."]}, "run_times": ["structure search with the learned potential PET-MAD and D3 (179 atoms): 428 s on 16 vCPUs (AMD EPYC).", "r²SCAN+rVV10 potentials and edges of a bulk crystal in our DFT code, 2 runs (2 to 7 atoms): 5 to 9 s each on 16 vCPUs (AMD EPYC, Intel Xeon).", "HSE06 band edges of a bulk crystal in our DFT code, 2 runs (2 to 7 atoms): 6 to 9 s each on 16 vCPUs (Intel Xeon).", "r²SCAN+rVV10 relaxation of a slab in our DFT code, 3 runs (84 to 179 atoms): 39 to 421 s each on 16 vCPUs (AMD EPYC).", "r²SCAN+rVV10 single point of a slab in our DFT code, 3 runs (84 to 179 atoms): 102 to 412 s each on 16 vCPUs (AMD EPYC, Intel Xeon)."]}